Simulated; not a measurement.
{"formula": "CsAuPo", "space_group": "Pmma", "property": "band gap", "method": {"name": "HSE06, without phonons or spin–orbit coupling, but for the values that name the coupling", "program": "dft", "known_error": "We have no test against measurement on compounds of Po or At, and in our tests on 56 of Tl, Pb or Bi, HSE06 without spin–orbit coupling missed the measured gap by 0.5 eV on average, and was usually too wide."}, "notes": ["HSE06's band edges were sought on its k-mesh, at points where the ground state's bands lie at or near their edges, and where its own levels pointed to a narrower gap. So a place that symmetry doesn't fix is usually taken from those bands, and is only rough.", "The change that spin–orbit coupling makes to the gap is from HSE06 made self-consistent with it.", "In our tests on 16 gaps under 4 eV, HSE06 with the coupling was 0.2 eV narrower than measured on average, and it can be 1 eV narrower in an ionic crystal.", "Coordinates of k are in the reciprocal axes of the conventional cell.", "The remaining notes are on the crystal's structure and ground state.", "Nearly all the compounds of Po from which the hull is built are copies of like elements' compounds, so a missing competing phase is likelier than usual."], "structure": {"cell": {"a": 5.959, "b": 5.506, "c": 7.372}, "sites": [["Cs", "2e", 0.25, 0, 0.2725], ["Au", "2b", 0, 0.5, 0], ["Po", "2f", 0.25, 0.5, 0.692]], "relaxed_in": "r²SCAN+rVV10", "starting_structure": "a guess, made by putting other elements into another crystal's structure, with its cell estimated from like compounds, by learned potentials and a fit to DFT's volumes"}, "values": {"band_gap_eV": 1.6, "gap_type": "indirect, but nearly direct", "valence_top_at": "Γ", "conduction_bottom_at": "near k = (0, 0, 0.09)", "least_direct_gap_eV": 1.62, "least_direct_gap_at": "Γ", "band_gap_with_spin_orbit_eV": 1.26, "gap_type_with_spin_orbit": "indirect", "least_direct_gap_with_spin_orbit_eV": 1.32}, "ground_state": {"method": "r²SCAN+rVV10", "program": "dft", "energy_above_hull_meV_per_atom": 0, "band_gap_eV": 1.27, "band_gap_with_spin_orbit_eV": 0.94, "magnetic_order": "none"}, "notes_on_the_results": {"notes": ["At their nearest, the two edges' k-points lie 0.08 Å⁻¹ apart."]}, "run_times": {"this_property": ["HSE06 single point with band energies, 2 runs (6 atoms): 7 s (3×3×3 k-mesh, bands at 2 k-points) and 27 s (64 k-points, bands at 3 k-points) on 16 vCPUs.", "HSE06+SOC single point with band energies (6 atoms, 3×3×3 k-mesh, bands at 2 k-points): 2.9 min on 16 vCPUs (Intel Xeon).", "Together these used 56 vCPU-minutes."]}}